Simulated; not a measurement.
{"title": "Diffusion of Ni through HfC, as an interstitial", "series": ["Guests in HfC, between the sites", "Ni in conducting carbides, between the sites"], "method": "Plane-wave PAW DFT in our DFT code, in a neutral periodic cell of the ideal crystal, of fixed size, at 0 K, with no zero-point energy or spin–orbit coupling. The learned potential PET-OMat-S 1.0 proposed starting structures, and gives none of the values. r²SCAN relaxed them with quicker settings: a 2×2×2 k-mesh, a smearing of 0.2 eV, coarser grids, larger cores for a host's late metals, and plane waves that fade out around 390 eV. r²SCAN's energies are single points at those structures, on a 5×5×5 mesh (interpolated from a coarser one) with that cutoff at 510 eV and a search for lower electronic and magnetic states, and are extrapolated from a smearing of 0.1 eV to none. PBEsol, RPBE and optB86b-vdW gave single points on the coarse mesh, with spin only where r²SCAN has moments and with those structures stretched to each one's own lattice, and take r²SCAN's correction for the mesh. HSE06 did likewise at r²SCAN's lattice, for r²SCAN's lowest form and highest saddle alone, though a hybrid on so coarse a mesh is unreliable in a conductor.", "search": "The potential found 4 forms and tried 38 paths between them. r²SCAN then made 9 relaxations, screened the saddles that could matter by single points, and made 1 climbing-image elastic band, from bent starts. No saddle's vibrations were calculated. The search lets the guest push out a host atom that stays near, but adds no other defect to the ideal crystal. This is diffusion through the perfect lattice, while in a real film grain boundaries are often much faster.", "definitions": "The migration barrier is the highest saddle of the lowest path found on which the guest can travel without end, over the defect's lowest form. The highest saddle over the guest's own element is the solution energy plus the barrier. The guest comes from face-centred cubic Ni, whose atoms' moments, in μB, are 0.7 in r²SCAN, 0.6 in PBEsol, 0.7 in RPBE and 0.6 in optB86b-vdW. The host's formation energy takes its carbon from diamond. A relaxation volume is by how much the defect would swell a free crystal, and directions are on the conventional cell's three axes.", "known_errors": "Interstitials' barriers in compounds haven't been checked against measurements. In tests, a final mesh 1.6 times as dense moved 9 barriers by 0.01 eV on average (0.4% of their size, and 0.03 eV at most), and 21 vacancies' formation energies by 0.03 eV on average (1.4% of their size, and 0.13 eV at most). Cells of twice the size moved 14 barriers by 0.09 eV on average (3.0% of their size, and 0.39 eV at most), and 12 vacancies' formation energies by 0.07 eV on average (2.3% of their size, and 0.29 eV at most). VASP in our DFT code's place moved 7 barriers by 0.01 eV on average (0.3% of their size, and 0.02 eV at most), and 4 vacancies' formation energies by 0.01 eV on average (0.3% of their size, and 0.02 eV at most). The search can miss a lower path or form. Of 53 routes that a test searched again, twice as hard and with other potentials, 4 ended with a saddle or a resting form over 0.1 eV lower, and 2 with one that much higher, by up to 23% of the barrier. ", "host": {"name": "HfC", "structure": "rock salt", "space_group": "Fm-3m (225)", "r²SCAN lattice constants, Å": [4.641, 4.641, 4.641], "r²SCAN bulk modulus, GPa": 245, "supercell": "128 sites, at least 13.13 Å from their images", "formation energy, eV per atom": {"r²SCAN": -1.14, "PBEsol": -1.0, "RPBE": -0.97, "optB86b-vdW": -1.05}, "r²SCAN mean Bader charges, e": {"Hf": 2.07, "C": -2.07}, "r²SCAN chemical potentials, in eV from the pure elements'": {"Hf-rich (where C vacancies cost nothing)": {"Hf": -0.84, "C": -1.44}, "C-rich": {"Hf": -2.28, "C": 0.0}}}, "values": {"migration barrier, eV": {"r²SCAN": 1.24, "PBEsol": 1.22, "RPBE": 1.15, "optB86b-vdW": 1.17, "HSE06": 1.32}, "solution energy, eV": {"r²SCAN": 4.96, "PBEsol": 4.95, "RPBE": 4.9, "optB86b-vdW": 4.98}, "highest saddle over the guest's own element, eV": {"r²SCAN": 6.2, "PBEsol": 6.17, "RPBE": 6.06, "optB86b-vdW": 6.14}, "directions": "That barrier is for travel in all three dimensions.", "agreement": "r²SCAN, PBEsol, RPBE and optB86b-vdW put the migration barrier from 1.15 to 1.24 eV, a spread of 7% of r²SCAN's value."}, "rates": {"about": "Each is log₁₀ of a rate in s⁻¹, as ν exp(−E/kT) with that functional's energy. ν is 4.3 THz, the frequency in a sine-shaped well of the limiting hop's r²SCAN height, length and mass. That leaves out the entropy and the number of equivalent hops, which can add two or more decades, and an error of 0.1 eV is 0.75 decades at 400 °C.", "one interstitial's passages over the highest saddle": {"100 °C": {"r²SCAN": -4.2, "PBEsol": -3.9, "RPBE": -3.0, "optB86b-vdW": -3.1}, "400 °C": {"r²SCAN": 3.3, "PBEsol": 3.5, "RPBE": 4.0, "optB86b-vdW": 3.9}, "800 °C": {"r²SCAN": 6.8, "PBEsol": 6.9, "RPBE": 7.2, "optB86b-vdW": 7.2}}}, "the lowest form, in r²SCAN": {"form": "The guest lies off the sites, 2.01 Å from the nearest.", "guest's nearest atoms' distances, Å": {"C": [2.02, 2.02, 2.02, 2.02], "Hf": [2.27, 2.28, 2.28, 2.28]}, "guest's Bader charge, e": -0.04, "guest's Bader volume, Å³": 8.8, "guest's moment, μB": 0.0, "relaxation volume, Å³": 15.3, "atoms around the guest (x y z from it, Å)": "C -1.17 -1.17 -1.17; C -1.17 1.17 1.17; C 1.17 1.17 -1.17; C 1.17 -1.17 1.17; Hf -1.31 1.31 -1.31; Hf -1.31 -1.31 1.31; Hf 1.31 -1.31 -1.31; Hf 1.31 1.31 1.31"}, "the highest saddle, in r²SCAN": {"on a hop in which": "the guest moves 2.32 Å", "guest's nearest atoms' distances, Å": {"C": [1.83, 1.85], "Hf": [2.12, 2.12]}, "guest's Bader charge, e": -0.18, "guest's Bader volume, Å³": 10.1, "guest's moment, μB": 0.0, "relaxation volume, Å³": 17.0, "atoms around the guest (x y z from it, Å)": "C -1.29 1.29 0.00; C 1.31 -1.31 0.00; Hf 1.53 1.47 0.00; Hf -1.47 -1.53 0.00; Hf -1.14 1.14 2.27; Hf -1.14 1.14 -2.27; Hf 1.18 -1.18 2.27; Hf 1.18 -1.18 -2.27; C 1.23 1.19 2.30; C -1.19 -1.23 -2.30; C 1.23 1.19 -2.30; C -1.19 -1.23 2.30"}, "path": {"about": "Energies here are r²SCAN's with the quicker settings, over form A, which is the lowest with the final ones. These hops can be repeated without end, and each round advances the guest by 1.64 Å along [1 0 1] on average.", "forms": {"A": {"energy, eV": 0.0, "form": "The guest lies off the sites, 2.01 Å from the nearest."}}, "hops": [{"from": "A", "to": "A", "in which": "the guest moves 2.32 Å", "top, eV": 1.22}]}, "run_times": ["r²SCAN relaxation of the perfect supercell, in our DFT code (128 atoms): 133 s on 16 vCPUs (AMD EPYC).", "r²SCAN single points at the full cutoff, on the fine mesh with a search for lower electronic states, and on the coarse mesh, in our DFT code, 3 runs (128 to 129 atoms): 688 to 1,860 s each on 32 vCPUs (AMD EPYC).", "single points in PBEsol, RPBE, optB86b-vdW, in our DFT code, 2 runs (128 to 129 atoms): 260 to 724 s each on 8 vCPUs (AMD EPYC).", "relaxations of a reference crystal or molecule in each functional, in our DFT code, 8 runs (1 to 8 atoms): 5 to 22 s each on 8 vCPUs (AMD EPYC).", "a search for forms and paths with the learned potential PET-OMat-S 1.0, which only proposes structures (129 atoms): 885 s on 8 vCPUs (AMD EPYC).", "a stretch of the search for the lowest path, which is many r²SCAN relaxations and elastic bands, in our DFT code, 2 runs (129 atoms): 3 to 3,509 s each on 16 vCPUs (Intel Xeon).", "single points in HSE06, in our DFT code (129 atoms): 112 s on one H100."]}